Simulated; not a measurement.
{"series": "Ordered monolayers: R = butyl; bare monoclinic ZrO₂(001); 3.73 molecules per nm²", "what_changes": "the head", "about": "These values are gathered from the members' own records, and the series may have further members that aren't given here. A pair of members is compared in the methods that have both. The methods disagree on it if two put it in opposite orders, each by more than any stated margin, and it's otherwise too close to tell if one is within that margin. Signs are counted likewise. A percentage is null where the mean size is within the margin. Agreement between methods doesn't show that they're right.", "quantities": [{"quantity": "the energy of the equation, per molecule, in eV", "methods_and_checks": ["Plane-wave PAW DFT in VASP 6.6.1, at 0 K with no vibrations. rev-vdW-DF2 relaxed the structures, and r²SCAN+rVV10, optB88-vdW and BEEF-vdW are single points on those. These calculations missed our marks against measured monolayers, as their changes of work function are off by 69 to 87%, mostly too negative, and their energies are unchecked. A second, harder search of 55 random layers found a packing over 0.1 eV lower for 3 of them, by up to 0.3 eV (16%). It moved their changes of work function, which depend strongly on the packing, by about 0.14 eV (12%) on average, and by up to 1.6 eV."], "members": [{"member": "R–COOH → RCOO* + H*", "note": "One of the face's O has moved by 0.8 Å under the layer, and the values include that change of the face.", "rev-vdW-DF2": -2.43, "r²SCAN+rVV10": -2.69, "optB88-vdW": -2.72, "BEEF-vdW": -1.76}, {"member": "R–NH₂ → RNH₂*", "rev-vdW-DF2": -1.65, "r²SCAN+rVV10": -1.75, "optB88-vdW": -1.89, "BEEF-vdW": -1.26}, {"member": "R–OH → RO* + H*", "rev-vdW-DF2": -2.17, "r²SCAN+rVV10": -2.38, "optB88-vdW": -2.39, "BEEF-vdW": -1.56}, {"member": "R–PO(OH)₂ → RPO₃H* + H*", "rev-vdW-DF2": -3.44, "r²SCAN+rVV10": -3.76, "optB88-vdW": -3.73, "BEEF-vdW": -2.6}, {"member": "R–SH → RS* + H*", "rev-vdW-DF2": -1.62, "r²SCAN+rVV10": -1.82, "optB88-vdW": -1.78, "BEEF-vdW": -0.98}, {"member": "R–SO₃H → RSO₃* + H*", "rev-vdW-DF2": -2.9, "r²SCAN+rVV10": -3.18, "optB88-vdW": -3.21, "BEEF-vdW": -2.28}], "agreement": {"margin": 0.1, "all methods": {"on_each_member's_sign": {"agree": 6, "disagree": 0}, "on_each_pair's_order": {"agree": 14, "disagree": 0, "too_close_to_tell": 1}}, "r²SCAN+rVV10 against rev-vdW-DF2": {"on_each_member's_sign": {"agree": 6, "disagree": 0}, "on_each_pair's_order": {"agree": 14, "disagree": 0, "too_close_to_tell": 1}, "mean_difference": -0.228, "mean_absolute_difference_as_percent_of_the_mean_size": 9.6, "mean_absolute_difference_in_changes_between_members_as_percent_of_their_mean_size": 10.6}, "optB88-vdW against rev-vdW-DF2": {"on_each_member's_sign": {"agree": 6, "disagree": 0}, "on_each_pair's_order": {"agree": 14, "disagree": 0, "too_close_to_tell": 1}, "mean_difference": -0.252, "mean_absolute_difference_as_percent_of_the_mean_size": 10.6, "mean_absolute_difference_in_changes_between_members_as_percent_of_their_mean_size": 7.7}, "BEEF-vdW against rev-vdW-DF2": {"on_each_member's_sign": {"agree": 6, "disagree": 0}, "on_each_pair's_order": {"agree": 14, "disagree": 0, "too_close_to_tell": 1}, "mean_difference": 0.628, "mean_absolute_difference_as_percent_of_the_mean_size": 26.5, "mean_absolute_difference_in_changes_between_members_as_percent_of_their_mean_size": 18.7}}}, {"quantity": "the change of work function, in eV", "methods_and_checks": ["Plane-wave PAW DFT in VASP 6.6.1, at 0 K with no vibrations. rev-vdW-DF2 relaxed the structures, and r²SCAN+rVV10, optB88-vdW and BEEF-vdW are single points on those. These calculations missed our marks against measured monolayers, as their changes of work function are off by 69 to 87%, mostly too negative, and their energies are unchecked. A second, harder search of 55 random layers found a packing over 0.1 eV lower for 3 of them, by up to 0.3 eV (16%). It moved their changes of work function, which depend strongly on the packing, by about 0.14 eV (12%) on average, and by up to 1.6 eV."], "members": [{"member": "R–COOH → RCOO* + H*", "note": "One of the face's O has moved by 0.8 Å under the layer, and the values include that change of the face.", "rev-vdW-DF2": -1.86, "r²SCAN+rVV10": -1.92, "optB88-vdW": -1.87, "BEEF-vdW": -1.81}, {"member": "R–NH₂ → RNH₂*", "rev-vdW-DF2": -2.69, "r²SCAN+rVV10": -2.74, "optB88-vdW": -2.7, "BEEF-vdW": -2.69}, {"member": "R–OH → RO* + H*", "rev-vdW-DF2": -1.64, "r²SCAN+rVV10": -1.64, "optB88-vdW": -1.64, "BEEF-vdW": -1.59}, {"member": "R–PO(OH)₂ → RPO₃H* + H*", "rev-vdW-DF2": -1.61, "r²SCAN+rVV10": -1.64, "optB88-vdW": -1.61, "BEEF-vdW": -1.55}, {"member": "R–SH → RS* + H*", "rev-vdW-DF2": -0.79, "r²SCAN+rVV10": -0.75, "optB88-vdW": -0.78, "BEEF-vdW": -0.73}, {"member": "R–SO₃H → RSO₃* + H*", "rev-vdW-DF2": -1.22, "r²SCAN+rVV10": -1.23, "optB88-vdW": -1.23, "BEEF-vdW": -1.15}], "agreement": {"margin": 0.3, "all methods": {"on_each_member's_sign": {"agree": 6, "disagree": 0}, "on_each_pair's_order": {"agree": 12, "disagree": 0, "too_close_to_tell": 3}}, "r²SCAN+rVV10 against rev-vdW-DF2": {"on_each_member's_sign": {"agree": 6, "disagree": 0}, "on_each_pair's_order": {"agree": 12, "disagree": 0, "too_close_to_tell": 3}, "mean_difference": -0.0183, "mean_absolute_difference_as_percent_of_the_mean_size": 1.9, "mean_absolute_difference_in_changes_between_members_as_percent_of_their_mean_size": 5.9}, "optB88-vdW against rev-vdW-DF2": {"on_each_member's_sign": {"agree": 6, "disagree": 0}, "on_each_pair's_order": {"agree": 12, "disagree": 0, "too_close_to_tell": 3}, "mean_difference": -0.00333, "mean_absolute_difference_as_percent_of_the_mean_size": 0.4, "mean_absolute_difference_in_changes_between_members_as_percent_of_their_mean_size": 1.2}, "BEEF-vdW against rev-vdW-DF2": {"on_each_member's_sign": {"agree": 6, "disagree": 0}, "on_each_pair's_order": {"agree": 12, "disagree": 0, "too_close_to_tell": 3}, "mean_difference": 0.0483, "mean_absolute_difference_as_percent_of_the_mean_size": 3.0, "mean_absolute_difference_in_changes_between_members_as_percent_of_their_mean_size": 3.4}}}]}